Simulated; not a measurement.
{"formula": "Sr4RhTaO8", "space_group": "Cmmm", "property": "elastic stiffness", "method": {"name": "r²SCAN, from the stresses under strains of about 1% with the atoms relaxed, at 0 K", "program": "dft", "known_error": "In our tests of r²SCAN on semiconductors and insulators without moments, the bulk modulus was typically 6% from the measured one (167 crystals), and the shear modulus 4%, mostly too high (57)."}, "notes": ["The constants are the independent ones, in Voigt's notation, with x along a and y in the plane of a and b.", "The first three moduli are a polycrystal's, as Hill's means of Reuss's and Voigt's bounds, and they give the sound speeds and the Debye temperature. The hydrostatic bulk modulus is a single crystal's, in the limit of zero pressure. The minimum conductivity is Cahill's estimate of what vibrations alone would carry in the same solid fully disordered, at high temperature, and isn't the crystal's.", "An elastically stable crystal can still have unstable vibrations.", "The values leave out spin–orbit coupling.", "The remaining notes are on the crystal's structure and ground state.", "In our tests on compounds of Rh, Ir, Pd, Pt or Au with oxygen or a halogen, the gap in r²SCAN was typically 30 to 50% narrower than HSE06's, which may itself be too wide."], "values": {"bulk_modulus_GPa": 142, "shear_modulus_GPa": 76.5, "young_modulus_GPa": 195, "poisson_ratio": 0.27, "elastically_stable": true, "elastic_constants_GPa": {"C11": 239, "C12": 71.8, "C13": 126, "C22": 262, "C23": 71.4, "C33": 238, "C44": 58.9, "C55": 122, "C66": 63.6}, "density_g_per_cm3": 6.42, "hydrostatic_bulk_modulus_GPa": 142, "bulk_modulus_bounds_GPa": [142, 142], "shear_modulus_bounds_GPa": [72.8, 80.3], "universal_anisotropy_index": 0.52, "bulk_over_shear_modulus": 1.85, "young_moduli_along_x_y_z_GPa": [167, 234, 167], "linear_compressibilities_along_x_y_z_per_TPa": [2.22, 2.59, 2.24], "longitudinal_sound_speed_km_per_s": 6.16, "transverse_sound_speed_km_per_s": 3.45, "mean_sound_speed_km_per_s": 3.84, "debye_temperature_K": 474, "minimum_lattice_thermal_conductivity_W_per_m_K": 1.2}, "structure": {"cell": {"a": 5.574, "b": 12.697, "c": 5.568}, "sites": [["Sr", "4i", 0, 0.3524, 0], ["Sr", "4j", 0, 0.1453, 0.5], ["Rh", "2a", 0, 0, 0], ["Ta", "2c", 0.5, 0, 0.5], ["O", "4i", 0, 0.1642, 0], ["O", "4j", 0, 0.34, 0.5], ["O", "8o", 0.2529, 0, 0.2539]], "relaxed_in": "r²SCAN", "starting_structure": "a guess, made by putting other elements into another crystal's structure, and relaxing or resizing it with learned potentials"}, "ground_state": {"method": "r²SCAN", "program": "dft", "energy_above_hull_meV_per_atom": 0, "magnetic_order": "none"}, "run_times": {"this_property": ["r²SCAN relaxation in a fixed cell for the elastic constants, 7 runs (14 atoms, 120 k-points): from 9 s (2 steps) to 16 s (6 steps) on 16 vCPUs (AMD EPYC), summing to 89 s."]}}